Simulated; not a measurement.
{"formula": "FrY2F7", "space_group": "Cmmm", "property": "effective masses", "method": {"name": "r²SCAN without spin–orbit coupling or phonons, as the bare bands' conductivity masses, averaged over each edge's carriers at 300 K", "program": "The DFT code and BoltzTraP2 26.3.1"}, "notes": ["A carrier's mass is the harmonic mean over directions.", "The distance to the next band is the least at one k-point, among the states within 0.1 eV of the edge.", "Spin–orbit coupling on its heavy atoms can change the masses markedly.", "Coordinates of k are in the reciprocal axes of the conventional cell.", "The remaining notes are on the crystal's structure and ground state.", "Nearly all the compounds of Fr from which the hull is built are copies of like elements' compounds, so a missing competing phase is likelier than usual.", "The gap of a halide in r²SCAN is typically 25 to 35% too narrow, by our tests.", "With spin–orbit coupling a gap in r²SCAN is usually too narrow, so it needn't be nearer the real one than the gap without."], "caution": "Some of these results are doubtful; see the notes after them.", "structure": {"cell": {"a": 6.999, "b": 11.664, "c": 4.405}, "sites": [["Fr", "2a", 0, 0, 0], ["Y", "4j", 0, 0.3093, 0.5], ["F", "2c", 0.5, 0, 0.5], ["F", "4i", 0, 0.3018, 0], ["F", "8q", 0.1887, 0.1505, 0.5]], "relaxed_in": "r²SCAN", "starting_structure": "a guess, made by putting other elements into another crystal's structure, with its cell estimated from like compounds, by learned potentials and a fit to DFT's volumes"}, "values": {"electron_mass_mₑ": 0.53, "electron_masses_by_direction_mₑ": {"along a": 0.49, "along b": 0.54, "along c": 0.55}, "electron_density_of_states_mass_mₑ": 0.52, "effective_density_of_conduction_states_at_300_K_per_cm3": 9.5e+18, "conduction_bottom_at": "Γ", "distance_to_the_next_conduction_band_eV": 0.96, "hole_mass_mₑ": 4.0, "hole_masses_by_direction_mₑ": {"along b": 3.3, "along a": 4.3, "along c": 4.8}, "hole_density_of_states_mass_mₑ": 6.6, "effective_density_of_valence_states_at_300_K_per_cm3": 4.3e+20, "valence_top_at": "zone-boundary point k = (0.5, 0.5, 0.5)", "distance_to_the_next_valence_band_eV": 0.1}, "ground_state": {"method": "r²SCAN", "program": "dft", "energy_above_hull_meV_per_atom": 0, "magnetic_order": "none"}, "notes_on_the_results": {"notes": ["HSE06 puts the valence top at zone-boundary point k = (0, 1, 0.5), so the holes' masses may differ from these."], "on_the_method": {"known_error": "We have no test on bands as narrow as its holes', whose masses depend strongly on the functional, and whose real carriers often hop as small polarons, while in our tests the electrons' masses of 12 semiconductors were 8% off HSE06's."}}, "run_times": {"this_property": ["r²SCAN single point with band energies, 2 runs (10 atoms, 48 k-points): 25 s (bands at 108 k-points) and 33 s (bands at 60 k-points) on 4 vCPUs (Intel Xeon).", "r²SCAN single point with band energies, 3 runs (10 atoms, 48 k-points): from 18 s (bands at 282 k-points) to 25 s (bands at 320 k-points) on 16 vCPUs (Intel Xeon), summing to 65 s.", "BoltzTraP2, band interpolation and Boltzmann transport (10 atoms, 5 bands, 410 irreducible k-points): 6 s on 4 vCPUs (AMD EPYC).", "Together these used 22 vCPU-minutes."]}}